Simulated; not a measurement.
{"series": "Thermal ALD from MoF6 and Si3H8", "what_changes": "the film or its face", "about": "These values are gathered from the members' own records, and the series may have further members that aren't given here. A pair of members is compared in the methods that have both. The methods disagree on it if two put it in opposite orders, each by more than any stated margin, and it's otherwise too close to tell if one is within that margin. Signs are counted likewise. A percentage is null where the mean size is within the margin. Agreement between methods doesn't show that they're right.", "quantities": [{"quantity": "the lowest temperature at which the film grows, limited or not, in K", "methods_and_checks": ["Our own mean-field simulations of thermal ALD on one face of the film, every 25 °C from 50 to 650 °C, with rate constants from plane-wave DFT: rev-vdW-DF2's structures and vibrations, and each functional's single points. Doses are 10 Pa of the precursor for 2 s and 100 Pa of each co-reactant for 10 s. optB88-vdW is close kin to rev-vdW-DF2, and RPBE has no dispersion, which can give a molecule a false barrier to landing. The model has only the film's own surface and buries free carbon only where a quantity says so, so it can miss the decomposition that ends a real window. It assumes that by-products never return, so that an uphill cycle can run, that a dose of Si or B limits itself, and that just one layer of a compound film can react in a cycle, and mixes freely. It also assumes that H and a co-reactant's own species don't crowd the precursor's, though in DFT's layers they do. Many windows rest on that, so a note gives rev-vdW-DF2's value with shared crowding where it differs. Each cycle has its own list of steps, whose choice can change a carbon-bearing precursor's growth hundreds of times, and decide whether there is any. A full layer can jam, since a step's products need their whole size in it, which can give a false lack of growth. Growth can be very sensitive to those sizes: making one residue 7% smaller cut one cycle's a hundredfold, and giving fragments that differ only in H their own sizes, in place of one, moved some onsets by over 200 K, in several functionals alike. Growth counts as the film's where it's near its composition, the precursor doesn't go on depositing with its residues, and no one foreign solid stays favoured, with over one atom a nm² of its foreign elements on the face, through all the doses (in unlimited growth, the precursor's) of the last cycle, or of most of the last ones where they swing. One usually is after some dose, so a real film may be impure. Growth doesn't count as self-limited where a longer dose of the precursor, or of a co-reactant with Al or Zn, was found to raise the deposit steeply, to several layers. All four functionals put every checked deposition from a halide, a carbonyl or RuO4 too far uphill, by about half of its enthalpy's mean size, so a lack of growth, or etching, may be false even where they agree. This model missed our pass mark against published processes (70% of each outcome right, and temperatures within 50 K, better than guessing their median and 75% in order). So did an earlier version, whose cases guided its changes. It ran at its own doses, on flat faces, and is fitted to no case, but wasn't built blind to any. Growth counted, self-limited or not, at any temperature that the paper tried, unless one foreign solid stayed favoured. The figures are rev-vdW-DF2's. Its new cases are too few for a pass. Of 6 processes that grew the metal, it grew it in 3, but all of those are just old cases with one more dose. In 6 that grew an oxide or a nitride, it grew no metal, but nothing else either. For 7 precursors, its temperatures of decomposition were a mean 219 K from the published ones (42% of the absolute temperature; +162 K with its sign), or 120 K (23%; +40 K) if their carbon can become graphite, against 85 K for guessing their median. Many of the published ones are only upper bounds, and one is disputed. On the old cases, which are no test of the changes, it grew the metal in 19 of the 24 that did (RPBE in 4, and rev-vdW-DF2 in 2 if every adsorbate crowds every other), and wrongly in 3 of the 11 that didn't. It was off by 78 K (16%; +58 K) in 18 lowest reported temperatures of growth, against 47 K for guessing, and by 267 K (50%; +255 K) in 8 of decomposition, or 126 K (24%; +37 K) with graphite, against 86 K. Temperatures outside 50 to 650 °C count as those ends, and without graphite 9 of the 15 precursors didn't decompose below 650 °C. Most of the processes that grew the metal burn the ligands of Ru, Rh or Ir, and none confirms the model's growth from a chloride, or of a silicide or an aluminide. The model also missed our pass mark on published processes for Co, Cu, Ni, Pt, W and four nitrides, with no silicide or aluminide among them. They were listed beforehand, but the model was then changed after runs on closely related cycles, and a few weren't calculated. In rev-vdW-DF2 it grew the metal in 13 of 15 that did (7 if every adsorbate crowds every other, and 4 in RPBE), though two of those were only a Cu precursor's own decomposition. The count stayed at 13 until more of nitrogen's steps were added, which made it 14, but that came after these results had been seen, so the gain is no test. It grew the metal in just 2 of 12 more that had been set aside as poorer tests. It grew a conducting nitride in 2 of 10 that did, and only from 450 °C. Of 28 that gave an oxide, another nitride or nothing, it wrongly grew the conductor in 11 (4 with that crowding), and nothing in 14. With O₂ or O₃ as the only co-reactant, all 12 processes of Co, Cu, Ni and W really gave oxides, but it gave the metal in 7. It was off by a mean 122 K (23% of the absolute temperature; +89 K with its sign) in 11 lowest reported temperatures of growth, most of all on the nitrides, against 79 K for guessing their median. In 11 temperatures of decomposition, many only bounds and none on Cu or Ni, it was off by 264 K (51%; +264 K), or 135 K (26%; +84 K) with graphite, against 66 K. Those figures count as 650 °C the 2 that didn't grow below that, and the 7 that didn't decompose (1 with graphite)."], "members": [{"member": "Mo₃Si(110)", "note": "None up to 923 K in rev-vdW-DF2, r²SCAN+rVV10, optB88-vdW and RPBE. MoF4 leaves as fast as its vapour pressure in the model allows at 225 °C in r²SCAN+rVV10. That rate is an upper bound, and the pressure can be several powers of ten off, so any etching, onset or end of growth there is unsure. In rev-vdW-DF2 at 175 to 400 °C a dose converts or removes nearly all of the main solid in the one layer within reach, so with a deeper reach it might go on. Near or below the simulated amounts of F*, DFT's layers rebuild the face or react, so their saturation is unsure, and a real face may go on reacting."}, {"member": "Mo₅Si₃(110)", "note": "None up to 923 K in rev-vdW-DF2, r²SCAN+rVV10, optB88-vdW and RPBE. MoF5 leaves as fast as its vapour pressure in the model allows at 50 to 75 °C in r²SCAN+rVV10. That rate is an upper bound, and the pressure can be several powers of ten off, so any etching, onset or end of growth there is unsure. Near or below the simulated amounts of F*, DFT's layers rebuild the face or react, so their saturation is unsure, and a real face may go on reacting."}, {"member": "hexagonal MoSi₂(10-11)", "note": "None up to 923 K in RPBE. With shared crowding, 573 K. MoF4 leaves as fast as its vapour pressure in the model allows at 200 °C in r²SCAN+rVV10; 150 °C in optB88-vdW. That rate is an upper bound, and the pressure can be several powers of ten off, so any etching, onset or end of growth there is unsure. In rev-vdW-DF2 at 150 to 400 °C a dose converts or removes nearly all of the main solid in the one layer within reach, so with a deeper reach it might go on. Near or below the simulated amounts of F*, DFT's layers rebuild the face or react, so their saturation is unsure, and a real face may go on reacting.", "r²SCAN+rVV10": 423.0}, {"member": "tetragonal MoSi₂(110)", "note": "With shared crowding, 373 K. At 250 °C rev-vdW-DF2 favours solid MoF3 after MoF6, by 0.34 eV an atom. The model keeps such atoms on top, for another dose to remove, so a real film may be less pure, or that solid. MoF4 or MoF5 leaves as fast as its vapour pressure in the model allows at 100 to 125 °C in rev-vdW-DF2; 50 to 75 °C in r²SCAN+rVV10; 50 °C in optB88-vdW. That rate is an upper bound, and the pressure can be several powers of ten off, so any etching, onset or end of growth there is unsure. In rev-vdW-DF2 at 100 to 400 °C a dose converts or removes nearly all of the main solid in the one layer within reach, so with a deeper reach it might go on. Near or below the simulated amounts of F*, DFT's layers rebuild the face or react, so their saturation is unsure, and a real face may go on reacting.", "r²SCAN+rVV10": 523.0, "RPBE": 398.0}, {"member": "tetragonal MoSi₂(112)", "note": "None up to 923 K in RPBE. With shared crowding, 698 K. At 200 °C in rev-vdW-DF2; 225 °C in r²SCAN+rVV10 the cycles don't settle, but swing, and their mean is given. Such swings need the model's uniform layer, and may not be real. In rev-vdW-DF2 at 200 to 400 °C a dose converts or removes nearly all of the main solid in the one layer within reach, so with a deeper reach it might go on. Near or below the simulated amounts of F* and Si*, DFT's layers rebuild the face or react, so their saturation is unsure, and a real face may go on reacting.", "rev-vdW-DF2": 498.0, "r²SCAN+rVV10": 523.0, "optB88-vdW": 473.0}]}, {"quantity": "the width of the film's window of self-limited growth up to 400 °C, in K (25 for each temperature in it)", "methods_and_checks": ["Our own mean-field simulations of thermal ALD on one face of the film, every 25 °C from 50 to 650 °C, with rate constants from plane-wave DFT: rev-vdW-DF2's structures and vibrations, and each functional's single points. Doses are 10 Pa of the precursor for 2 s and 100 Pa of each co-reactant for 10 s. optB88-vdW is close kin to rev-vdW-DF2, and RPBE has no dispersion, which can give a molecule a false barrier to landing. The model has only the film's own surface and buries free carbon only where a quantity says so, so it can miss the decomposition that ends a real window. It assumes that by-products never return, so that an uphill cycle can run, that a dose of Si or B limits itself, and that just one layer of a compound film can react in a cycle, and mixes freely. It also assumes that H and a co-reactant's own species don't crowd the precursor's, though in DFT's layers they do. Many windows rest on that, so a note gives rev-vdW-DF2's value with shared crowding where it differs. Each cycle has its own list of steps, whose choice can change a carbon-bearing precursor's growth hundreds of times, and decide whether there is any. A full layer can jam, since a step's products need their whole size in it, which can give a false lack of growth. Growth can be very sensitive to those sizes: making one residue 7% smaller cut one cycle's a hundredfold, and giving fragments that differ only in H their own sizes, in place of one, moved some onsets by over 200 K, in several functionals alike. Growth counts as the film's where it's near its composition, the precursor doesn't go on depositing with its residues, and no one foreign solid stays favoured, with over one atom a nm² of its foreign elements on the face, through all the doses (in unlimited growth, the precursor's) of the last cycle, or of most of the last ones where they swing. One usually is after some dose, so a real film may be impure. Growth doesn't count as self-limited where a longer dose of the precursor, or of a co-reactant with Al or Zn, was found to raise the deposit steeply, to several layers. All four functionals put every checked deposition from a halide, a carbonyl or RuO4 too far uphill, by about half of its enthalpy's mean size, so a lack of growth, or etching, may be false even where they agree. This model missed our pass mark against published processes (70% of each outcome right, and temperatures within 50 K, better than guessing their median and 75% in order). So did an earlier version, whose cases guided its changes. It ran at its own doses, on flat faces, and is fitted to no case, but wasn't built blind to any. Growth counted, self-limited or not, at any temperature that the paper tried, unless one foreign solid stayed favoured. The figures are rev-vdW-DF2's. Its new cases are too few for a pass. Of 6 processes that grew the metal, it grew it in 3, but all of those are just old cases with one more dose. In 6 that grew an oxide or a nitride, it grew no metal, but nothing else either. For 7 precursors, its temperatures of decomposition were a mean 219 K from the published ones (42% of the absolute temperature; +162 K with its sign), or 120 K (23%; +40 K) if their carbon can become graphite, against 85 K for guessing their median. Many of the published ones are only upper bounds, and one is disputed. On the old cases, which are no test of the changes, it grew the metal in 19 of the 24 that did (RPBE in 4, and rev-vdW-DF2 in 2 if every adsorbate crowds every other), and wrongly in 3 of the 11 that didn't. It was off by 78 K (16%; +58 K) in 18 lowest reported temperatures of growth, against 47 K for guessing, and by 267 K (50%; +255 K) in 8 of decomposition, or 126 K (24%; +37 K) with graphite, against 86 K. Temperatures outside 50 to 650 °C count as those ends, and without graphite 9 of the 15 precursors didn't decompose below 650 °C. Most of the processes that grew the metal burn the ligands of Ru, Rh or Ir, and none confirms the model's growth from a chloride, or of a silicide or an aluminide. The model also missed our pass mark on published processes for Co, Cu, Ni, Pt, W and four nitrides, with no silicide or aluminide among them. They were listed beforehand, but the model was then changed after runs on closely related cycles, and a few weren't calculated. In rev-vdW-DF2 it grew the metal in 13 of 15 that did (7 if every adsorbate crowds every other, and 4 in RPBE), though two of those were only a Cu precursor's own decomposition. The count stayed at 13 until more of nitrogen's steps were added, which made it 14, but that came after these results had been seen, so the gain is no test. It grew the metal in just 2 of 12 more that had been set aside as poorer tests. It grew a conducting nitride in 2 of 10 that did, and only from 450 °C. Of 28 that gave an oxide, another nitride or nothing, it wrongly grew the conductor in 11 (4 with that crowding), and nothing in 14. With O₂ or O₃ as the only co-reactant, all 12 processes of Co, Cu, Ni and W really gave oxides, but it gave the metal in 7. It was off by a mean 122 K (23% of the absolute temperature; +89 K with its sign) in 11 lowest reported temperatures of growth, most of all on the nitrides, against 79 K for guessing their median. In 11 temperatures of decomposition, many only bounds and none on Cu or Ni, it was off by 264 K (51%; +264 K), or 135 K (26%; +84 K) with graphite, against 66 K. Those figures count as 650 °C the 2 that didn't grow below that, and the 7 that didn't decompose (1 with graphite)."], "members": [{"member": "Mo₃Si(110)", "note": "MoF4 leaves as fast as its vapour pressure in the model allows at 225 °C in r²SCAN+rVV10. That rate is an upper bound, and the pressure can be several powers of ten off, so any etching, onset or end of growth there is unsure. In rev-vdW-DF2 at 175 to 400 °C a dose converts or removes nearly all of the main solid in the one layer within reach, so with a deeper reach it might go on. Near or below the simulated amounts of F*, DFT's layers rebuild the face or react, so their saturation is unsure, and a real face may go on reacting.", "rev-vdW-DF2": 0.0, "r²SCAN+rVV10": 0.0, "optB88-vdW": 0.0, "RPBE": 0.0}, {"member": "Mo₅Si₃(110)", "note": "MoF5 leaves as fast as its vapour pressure in the model allows at 50 to 75 °C in r²SCAN+rVV10. That rate is an upper bound, and the pressure can be several powers of ten off, so any etching, onset or end of growth there is unsure. Near or below the simulated amounts of F*, DFT's layers rebuild the face or react, so their saturation is unsure, and a real face may go on reacting.", "rev-vdW-DF2": 0.0, "r²SCAN+rVV10": 0.0, "optB88-vdW": 0.0, "RPBE": 0.0}, {"member": "hexagonal MoSi₂(10-11)", "note": "With shared crowding, 125 K. MoF4 leaves as fast as its vapour pressure in the model allows at 200 °C in r²SCAN+rVV10; 150 °C in optB88-vdW. That rate is an upper bound, and the pressure can be several powers of ten off, so any etching, onset or end of growth there is unsure. In rev-vdW-DF2 at 150 to 400 °C a dose converts or removes nearly all of the main solid in the one layer within reach, so with a deeper reach it might go on. Near or below the simulated amounts of F*, DFT's layers rebuild the face or react, so their saturation is unsure, and a real face may go on reacting.", "r²SCAN+rVV10": 275.0, "RPBE": 0.0}, {"member": "tetragonal MoSi₂(110)", "note": "With shared crowding, 250 K. At 250 °C rev-vdW-DF2 favours solid MoF3 after MoF6, by 0.34 eV an atom. The model keeps such atoms on top, for another dose to remove, so a real film may be less pure, or that solid. MoF4 or MoF5 leaves as fast as its vapour pressure in the model allows at 100 to 125 °C in rev-vdW-DF2; 50 to 75 °C in r²SCAN+rVV10; 50 °C in optB88-vdW. That rate is an upper bound, and the pressure can be several powers of ten off, so any etching, onset or end of growth there is unsure. In rev-vdW-DF2 at 100 to 400 °C a dose converts or removes nearly all of the main solid in the one layer within reach, so with a deeper reach it might go on. Near or below the simulated amounts of F*, DFT's layers rebuild the face or react, so their saturation is unsure, and a real face may go on reacting.", "r²SCAN+rVV10": 175.0, "optB88-vdW": 325.0}, {"member": "tetragonal MoSi₂(112)", "note": "With shared crowding, 0 K. At 200 °C in rev-vdW-DF2; 225 °C in r²SCAN+rVV10 the cycles don't settle, but swing, and their mean is given. Such swings need the model's uniform layer, and may not be real. In rev-vdW-DF2 at 200 to 400 °C a dose converts or removes nearly all of the main solid in the one layer within reach, so with a deeper reach it might go on. Near or below the simulated amounts of F* and Si*, DFT's layers rebuild the face or react, so their saturation is unsure, and a real face may go on reacting.", "rev-vdW-DF2": 200.0, "r²SCAN+rVV10": 175.0, "optB88-vdW": 225.0, "RPBE": 0.0}]}]}